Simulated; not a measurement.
{"formula": "Ca2Pd3P4", "space_group": "I4/mmm", "property": "plasma frequency and Fermi velocity", "method": {"name": "r²SCAN", "program": "The DFT code and BoltzTraP2 26.3.1", "known_error": "In our tests on 28 metals, its plasma frequencies missed the measured ones by 13% in the median and were mostly too high, most of all in the magnets Fe and FeSn, at 1.7 and 2.6 times the measured."}, "notes": ["BoltzTraP2 interpolated the bands from 1106 irreducible k-points. The sums over the Fermi surface are at 300 K, without spin–orbit coupling. The plasma frequency is Drude's, unscreened. All electrons are taken to have one mean free path λ, which isn't calculated. Correlations that make electrons heavier are left out."], "structure": {"cell": {"a": 4.124, "c": 38.421}, "sites": [["Ca", "4e", 0, 0, 0.0637], ["Ca", "4e", 0, 0, 0.1841], ["Pd", "4c", 0, 0.5, 0], ["Pd", "4d", 0, 0.5, 0.25], ["Pd", "4e", 0, 0, 0.3466], ["P", "4e", 0, 0, 0.2844], ["P", "4e", 0, 0, 0.4663], ["P", "8g", 0, 0.5, 0.1215]], "relaxed_in": "r²SCAN", "starting_structure": "a guess, made by putting other elements into another crystal's structure, and relaxing or resizing it with learned potentials"}, "values": {"plasma_frequency_eV": 3.94, "rms_fermi_velocity_1e5_m_per_s": 5.45, "resistivity_times_mean_free_path_1e-16_ohm_m2": 19.1, "lowest_plasma_frequency_eV": 1.56, "highest_plasma_frequency_eV": 4.7, "resistivity_times_mean_free_path_along_best_axis_1e-16_ohm_m2": 13.5, "resistivity_times_mean_free_path_along_worst_axis_1e-16_ohm_m2": 113}, "ground_state": {"method": "r²SCAN", "program": "dft", "energy_above_hull_meV_per_atom": 150, "magnetic_order": "none"}, "notes_on_the_results": {"notes": ["The plasma frequency is 4.70 eV in the ab plane and 1.56 along c, with a root mean square of 3.94. On their own k-mesh, these sums have 0.36 states per eV and atom at the Fermi level.", "The resistivity times λ is 13.5 × 10⁻¹⁶ Ω m² in the ab plane and 113 along c, with a harmonic mean of 19.1."]}, "run_times": {"this_property": ["r²SCAN single point with band energies, 10 runs (18 atoms, 169 k-points): from 11 s (bands at 35 k-points) to 52 s (bands at 553 k-points) on 16 vCPUs, summing to 5.2 min.", "BoltzTraP2, band interpolation and Boltzmann transport, 5 runs (18 atoms, 9 bands): from 4 s (198 irreducible k-points) to 10 s (1,106 irreducible k-points) on 4 vCPUs (AMD EPYC), summing to 31 s.", "Together these used 86 vCPU-minutes."]}}